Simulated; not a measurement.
{"subject": "Diffusion of the Co interstitial along the coincidence interface of B20 CoSi(001) with Ru(0001)", "series": ["Interstitials diffusing along the coincidence interface of B20 CoSi(001) with Ru(0001), in which the moving element changes", "Diffusion of the Co interstitial along interfaces of CoSi (B20), in which the liner or cap changes"], "method": "Plane-wave PAW r²SCAN, at a cutoff of 510 eV, with no spin–orbit coupling, zero-point energy, tunnelling or entropy. The periodic cell has 180 sites and one defect, 9.8 Å from its images. Its size is fixed, as are the atoms at its second interface, 13.6 Å away through the CoSi and 8.4 Å on the other side. The perfect crystal's cell has 128 sites, and meshes that are about as dense. The perfect crystal's lowest form was also relaxed in r²SCAN in a cell of 432 sites. That changes its lowest energy by -0.11 eV in r²SCAN, and the segregation energies count from there. PBEsol and RPBE take r²SCAN's change. The perfect crystal's barriers are still the smaller cell's. A learned potential proposed the defect's forms and the hops between them, some of several atoms at once, from 4.5 Å into the CoSi, where heights are negative, to 1.0 Å beyond the interface. An optimiser of ours then relaxed on r²SCAN's forces the forms that might be lowest, and the forms and saddles of the lowest routes, aiming at 0.03 eV/Å, on 4 k-points and with a Gaussian smearing of 0.25 eV. Those runs had no spin. Each relaxed hop was traced from end to end, in steps that move no atom by more than about 1 Å, so a short one may have no points but its ends and its top. No frequencies were calculated. Each energy is a single point on 26 k-points, with a search for lower electronic states, extrapolated from a smearing of 0.15 eV. There the program solves a few k-points and interpolates to the rest, and the search's trials take a coarser mesh. The other methods are such single points on r²SCAN's deciding structures, on 26 k-points, scaled to their own volume of CoSi: PBEsol (390 eV, lengths × 1.0007) and RPBE (390 eV, lengths × 1.0174). Lengths, charges and moments are r²SCAN's. A route is a chain of hops that carries the defect on without end, at least partly along the named direction, and its migration barrier is its highest point over that defect's lowest form. Forms with Co on the other element's site, beside an extra atom of that, were sought too, and a barrier counts from one if it's lowest. Hops to them weren't sought systematically, though any that turned up count, and that atom wasn't followed away. The clean interface has the crystal's composition, and a strongly bound defect may mean that a real one doesn't. Each migration barrier counts from the lowest state in its own cell, so where the interface binds the mover it can have a higher one than the crystal and still carry more.", "known_errors": "In random cases without a gap, a second search, twice as hard and on another potential, changed the easiest direction's value by 0.03 eV on average (2% of the mean value), and by over 0.1 eV in 4 of 32, and the other direction's by 0.02 eV on average (1% of the mean value), and by over 0.1 eV in 3 of 32. In tests, mostly of metals' grain boundaries, a new search in a cell of about twice the area changed the easiest direction's value by 0.15 eV on average (8% of the mean value), and by over 0.1 eV in 7 of 12, and the other direction's by 0.13 eV on average (6% of the mean value), and by over 0.1 eV in 3 of 11. One ordered boundary or interface at 0 K isn't a real one, which is more disordered and has many routes. ", "lab_check": "This sort missed its lab check, of activation energies along wires' interfaces. Differences between liners or caps were off by 0.39 eV, or 128% of their measured size. Real liners and caps are often amorphous, and ours are crystals.", "clean_interface": {"method": "r²SCAN", "surface_cells_of_wire_and_partner": [5, 15], "angle_between_their_shortest_lattice_vectors_deg": 11.6, "wire_strain_percent": 0, "partner_principal_strains_percent": [2.5, -1.4], "wire_thickness_A": 13.6, "partner_thickness_A": 8.5, "wire_atoms_in_a_full_layer": 20, "wire_atoms_added_at_the_interface": 0, "wires_outer_layers": [{"atoms": 20, "spacing_from_the_partners_first_layer_A": 2.33}], "pairs_across_the_interface": {"Co-Ru": {"shortest_A": 2.32, "within_3.26_A": {"pairs_per_nm2": 27.1, "mean_A": 2.82}}, "Si-Ru": {"shortest_A": 2.28, "within_3.08_A": {"pairs_per_nm2": 25.0, "mean_A": 2.67}}}, "work_of_separation_J_m2": 3.57, "work_of_parting_one_layer_within_the_wire_J_m2": 3.4, "doubts": ["Some of these results are doubtful; see the notes after them."], "found_by": "learned potentials' searches over translations and the number of the wire's formula units, with the lowest forms relaxed in r²SCAN. The orientation and termination were chosen, and the interface was kept sharp.", "notes_on_the_results": {"doubts": ["It has an electronic state 0.23 eV a cell below the one in which it was relaxed."]}}, "doubts": ["Some of these results are doubtful; see the notes after them."], "in_the_perfect_crystal": [{"defect": "the Co interstitial", "searched": {"PET-OMAT": {"starts": 89, "forms": 2, "paths": 175}, "r²SCAN": {"forms": 2, "paths": 5}}, "forms": [{"form": "A", "atoms_between_sites": ["Co"], "Co_atom_farthest_off_a_site": {"neighbours_A": {"Si": [1.99, 1.99, 1.99], "Co": [2.16]}, "next_atom_beyond_those_A": 2.4, "Voronoi_volume_A3": 8.8, "from_the_nearest_Co_site_A": 1.89, "Bader_charge_e": -1.74, "moment_muB": 0.82}, "host_atoms_well_off_their_sites": 1, "over_the_lowest_form_eV": {"r²SCAN": 0.0}}, {"form": "B", "atoms_between_sites": ["Co"], "Co_atom_farthest_off_a_site": {"neighbours_A": {"Si": [1.96, 2.08, 2.08], "Co": [2.15, 2.17]}, "next_atom_beyond_those_A": 2.41, "Voronoi_volume_A3": 9.0, "from_the_nearest_Co_site_A": 1.84, "Bader_charge_e": -1.32, "moment_muB": 0.7}, "host_atoms_well_off_their_sites": 1, "over_the_lowest_form_eV": {"r²SCAN": 0.6}}], "main_hops": [{"hop": 1, "between_forms": ["B", "A"], "atoms_that_move_A": [["Si", 0.67]], "Si_at_the_top": {"neighbours_A": {"Co": [1.96, 2.11, 2.26, 2.26, 2.35, 2.41], "Si": [2.3, 2.36]}, "next_atom_beyond_those_A": 2.84, "Voronoi_volume_A3": 9.6, "Bader_charge_e": 0.88, "moment_muB": -0.01}, "top": "Its higher end, as no barrier was found between the two.", "top_over_its_two_ends_eV": {"r²SCAN": [0.0, 0.6]}, "top_over_the_lowest_form_eV": {"r²SCAN": 0.6}}, {"hop": 2, "between_forms": ["A", "B"], "atoms_that_move_A": [["Co", 2.64]], "Co_at_the_top": {"neighbours_A": {"Si": [1.97, 2.16, 2.3, 2.51], "Co": [2.11, 2.23, 2.49, 2.52]}, "next_atom_beyond_those_A": 2.81, "Voronoi_volume_A3": 9.8, "moment_muB": 0.98}, "top_over_its_two_ends_eV": {"r²SCAN": [1.4, 0.8]}, "top_over_the_lowest_form_eV": {"r²SCAN": 1.4}}], "lowest_route_in_any_direction": {"hops_in_a_repeat": 6, "repeat_A": 6.19, "highest_hop": 2, "migration_barrier_eV": {"r²SCAN": 1.4, "PBEsol": 1.29, "RPBE": 1.22}}}], "at_the_interface": [{"defect": "the Co interstitial", "searched": {"PET-OMAT": {"starts": 396, "forms": 62, "paths": 1014}, "r²SCAN": {"forms": 12, "paths": 10, "further_tops_looked_at": 13}}, "forms": [{"form": "A", "antisites": ["Co on Si"], "atoms_between_sites": ["Si"], "Co_atom_farthest_off_a_site": {"height_A": -1.95, "neighbours_A": {"Si": [2.1, 2.47, 2.48, 2.5, 2.65], "Co": [2.28, 2.35, 2.42, 2.48, 2.52]}, "next_atom_beyond_those_A": 2.81, "Voronoi_volume_A3": 10.7, "from_the_nearest_Co_site_A": 2.04, "Bader_charge_e": -0.25, "moment_muB": 1.33}, "host_atoms_well_off_their_sites": 2, "over_the_lowest_form_eV": {"r²SCAN": 0.0}}, {"form": "B", "atoms_between_sites": ["Co", "Co", "Si"], "Co_atom_farthest_off_a_site": {"height_A": -2.05, "neighbours_A": {"Si": [2.1, 2.33, 2.36, 2.48], "Co": [2.17, 2.23, 2.47, 2.65]}, "next_atom_beyond_those_A": 2.72, "Voronoi_volume_A3": 10.6, "from_the_nearest_Co_site_A": 1.62, "Bader_charge_e": -0.41, "moment_muB": 1.09}, "host_atoms_well_off_their_sites": 3, "over_the_lowest_form_eV": {"r²SCAN": 0.2}}, {"form": "C", "atoms_between_sites": ["Co"], "Co_atom_farthest_off_a_site": {"height_A": -0.31, "neighbours_A": {"Si": [2.12, 2.32, 2.66], "Ru": [2.21, 2.23, 2.57, 2.64], "Co": [2.25, 2.4, 2.67]}, "next_atom_beyond_those_A": 3.3, "Voronoi_volume_A3": 10.3, "from_the_nearest_Co_site_A": 1.9, "Bader_charge_e": -0.39, "moment_muB": 0.81}, "host_atoms_well_off_their_sites": 1, "over_the_lowest_form_eV": {"r²SCAN": 0.3}}, {"form": "D", "atoms_between_sites": ["Co", "Si"], "Co_atom_farthest_off_a_site": {"height_A": -2.34, "neighbours_A": {"Si": [2.03, 2.24, 2.3, 2.59], "Co": [2.24, 2.26, 2.39, 2.46, 2.51]}, "next_atom_beyond_those_A": 2.67, "Voronoi_volume_A3": 9.9, "from_the_nearest_Co_site_A": 1.98, "Bader_charge_e": -0.61, "moment_muB": 1.07}, "host_atoms_well_off_their_sites": 2, "over_the_lowest_form_eV": {"r²SCAN": 0.41}}, {"form": "E", "atoms_between_sites": ["Co", "Si"], "Co_atom_farthest_off_a_site": {"height_A": -2.34, "neighbours_A": {"Si": [2.03, 2.26, 2.39, 2.45], "Co": [2.23, 2.26, 2.43, 2.48, 2.5, 2.64]}, "next_atom_beyond_those_A": 2.7, "Voronoi_volume_A3": 9.8, "from_the_nearest_Co_site_A": 1.94, "Bader_charge_e": -0.59, "moment_muB": 1.03}, "host_atoms_well_off_their_sites": 2, "over_the_lowest_form_eV": {"r²SCAN": 0.59}}, {"form": "F", "atoms_between_sites": ["Co"], "Co_atom_farthest_off_a_site": {"height_A": -0.14, "neighbours_A": {"Co": [2.14, 2.36], "Ru": [2.14, 2.17, 2.53, 2.63], "Si": [2.45, 2.48, 2.48]}, "next_atom_beyond_those_A": 2.92, "Voronoi_volume_A3": 10.5, "from_the_nearest_Co_site_A": 1.76, "Bader_charge_e": -0.04, "moment_muB": 0.93}, "host_atoms_well_off_their_sites": 1, "over_the_lowest_form_eV": {"r²SCAN": 1.18}}, {"form": "G", "atoms_between_sites": ["Co", "Co", "Co", "Co", "Si", "Si", "Si", "Si"], "Co_atom_farthest_off_a_site": {"height_A": -1.9, "neighbours_A": {"Si": [2.09, 2.21, 2.29, 2.52, 2.58], "Co": [2.24, 2.4, 2.58, 2.61]}, "next_atom_beyond_those_A": 2.75, "Voronoi_volume_A3": 10.7, "from_the_nearest_Co_site_A": 1.47, "Bader_charge_e": -0.57, "moment_muB": 0.7}, "host_atoms_well_off_their_sites": 4, "over_the_lowest_form_eV": {"r²SCAN": 1.26}}], "main_hops": [{"hop": 1, "between_forms": ["G", "B"], "atoms_that_move_A": [["Co", 1.51], ["Co", 1.51], ["Si", 1.08], ["Si", 0.88], ["Co", 0.86]], "Co_at_the_top": {"height_A": -1.43, "neighbours_A": {"Si": [2.1, 2.3, 2.39, 2.68], "Co": [2.28, 2.3, 2.57, 2.67], "Ru": [2.68]}, "next_atom_beyond_those_A": 2.78, "Voronoi_volume_A3": 11.3, "Bader_charge_e": -0.32, "moment_muB": 1.21}, "top_over_its_two_ends_eV": {"r²SCAN": [0.0, 1.06]}, "top_over_the_lowest_form_eV": {"r²SCAN": 1.26}}, {"hop": 2, "between_forms": ["G", "E"], "atoms_that_move_A": [["Co", 1.15], ["Co", 1.06], ["Si", 0.83], ["Si", 0.82]], "Co_at_the_top": {"height_A": -0.99, "neighbours_A": {"Si": [2.2, 2.23, 2.33, 2.59, 2.61], "Co": [2.28, 2.58, 2.77], "Ru": [2.48, 2.54, 2.84]}, "next_atom_beyond_those_A": 3.25, "Voronoi_volume_A3": 11.3, "Bader_charge_e": -0.34, "moment_muB": 0.82}, "top_over_its_two_ends_eV": {"r²SCAN": [0.26, 0.93]}, "top_over_the_lowest_form_eV": {"r²SCAN": 1.52}}, {"hop": 3, "between_forms": ["C", "F"], "atoms_that_move_A": [["Co", 2.73]], "Co_at_the_top": {"height_A": -0.28, "neighbours_A": {"Si": [2.01, 2.53], "Ru": [2.12, 2.33, 2.38], "Co": [2.3, 2.46, 2.63]}, "next_atom_beyond_those_A": 3.01, "Voronoi_volume_A3": 10.9, "Bader_charge_e": -0.44, "moment_muB": 1.07}, "top_over_its_two_ends_eV": {"r²SCAN": [1.4, 0.52]}, "top_over_the_lowest_form_eV": {"r²SCAN": 1.7}}, {"hop": 4, "between_forms": ["F", "D"], "atoms_that_move_A": [["Co", 3.64], ["Co", 2.55], ["Si", 1.0]], "Co_at_the_top": {"height_A": -0.43, "neighbours_A": {"Si": [2.03, 2.43, 2.44], "Ru": [2.18, 2.26], "Co": [2.29]}, "next_atom_beyond_those_A": 2.71, "Voronoi_volume_A3": 10.9, "Bader_charge_e": -0.45, "moment_muB": 0.72}, "top_over_its_two_ends_eV": {"r²SCAN": [0.71, 1.48]}, "top_over_the_lowest_form_eV": {"r²SCAN": 1.89}}], "lowest_route_along_[100]": {"hops_in_a_repeat": 6, "repeat_A": {"[100]": 8.76, "[010]": 4.38}, "highest_hop": 4, "migration_barrier_eV": {"r²SCAN": 1.89, "PBEsol": 1.61, "RPBE": 1.52}}, "lowest_route_along_[010]": {"hops_in_a_repeat": 6, "repeat_A": {"[100]": 8.76, "[010]": 4.38}, "highest_hop": 4, "migration_barrier_eV": {"r²SCAN": 1.89, "PBEsol": 1.61, "RPBE": 1.52}}}], "result": {"in the perfect crystal": {"migration_barrier_eV": {"r²SCAN": 1.4, "PBEsol": 1.29, "RPBE": 1.22}}, "along [100]": {"migration_barrier_eV": {"r²SCAN": 1.89, "PBEsol": 1.61, "RPBE": 1.52}}, "along [010]": {"migration_barrier_eV": {"r²SCAN": 1.89, "PBEsol": 1.61, "RPBE": 1.52}}, "segregation_energy_eV_negative_if_bound": {"r²SCAN": -2.75, "PBEsol": -2.78, "RPBE": -2.51}, "easiest_top_over_the_lowest_state_in_the_perfect_crystal_eV": {"r²SCAN": -0.86, "PBEsol": -1.17, "RPBE": -0.99}, "easiest_direction_less_the_perfect_crystal_eV": {"r²SCAN": 0.49, "PBEsol": 0.32, "RPBE": 0.3}, "agreement": "The methods agree on the sign. In r²SCAN, PBEsol and RPBE the migration barrier is higher along the interface. They span 0.19 eV, or 39% of the largest.", "with_the_segregation_energy_counted": {"about": "That difference plus the segregation energy is the change in the activation energy of the flux that this defect carries, while it's dilute and in equilibrium with the perfect crystal. A strongly bound one soon fills its sites, and then gains less. Another defect may carry more.", "easiest_direction_less_the_perfect_crystal_eV": {"r²SCAN": -2.26, "PBEsol": -2.46, "RPBE": -2.21}, "agreement": "The methods agree on the sign. In r²SCAN, PBEsol and RPBE that flux has a lower activation energy along the interface. They span 0.25 eV, or 10% of the largest."}, "log10_rates": {"about": "The common logarithm of (kT/h) exp(−E/kT), per second, with that migration barrier as E. The prefactor is assumed, and entropies and correlation are left out, so it may be off by a few powers of ten. It's for a defect that is already there.", "at_100_C": {"easiest direction": {"r²SCAN": -12.6, "PBEsol": -8.9, "RPBE": -7.6, "spread": 5.0}, "perfect crystal": {"r²SCAN": -6.0, "PBEsol": -4.5, "RPBE": -3.6, "spread": 2.4}}, "at_400_C": {"easiest direction": {"r²SCAN": -1.0, "PBEsol": 1.1, "RPBE": 1.8, "spread": 2.8}, "perfect crystal": {"r²SCAN": 2.7, "PBEsol": 3.5, "RPBE": 4.0, "spread": 1.3}}}}, "structures": {"of": "the Co interstitial, at the interface, relaxed in r²SCAN", "cell_A": [[8.7644, 4.3822, 0.0], [-4.3822, 8.7644, 0.0], [-0.4454, -0.5317, 22.0139]], "interface_at_z_A": 11.01, "symbols": "Si Si Si Si Si Si Si Si Si Si Ru Ru Ru Ru Ru Ru Ru Ru Ru Ru Ru Ru Ru Ru Ru Co Co Co Co Co Co Co Co Co Co Si Si Si Si Si Si Si Si Si Si Si Si Si Si Si Si Si Si Si Si Si Si Si Si Si Si Si Si Si Si Si Si Si Si Si Si Si Si Si Si Si Si Si Si Si Si Si Si Si Si Ru Ru Ru Ru Ru Ru Ru Ru Ru Ru Ru Ru Ru Ru Ru Ru Ru Ru Ru Ru Ru Ru Ru Ru Ru Ru Ru Ru Ru Ru Ru Ru Ru Ru Ru Ru Ru Ru Ru Ru Ru Ru Ru Ru Ru Co Co Co Co Co Co Co Co Co Co Co Co Co Co Co Co Co Co Co Co Co Co Co Co Co Co Co Co Co Co Co Co Co Co Co Co Co Co Co Co Co Co Co Co Co Co Co Co Co Co Co", "lowest_form_A": [[1.44, 10.27, 20.3], [5.73, 5.97, 20.32], [-2.85, 5.91, 20.28], [1.26, 1.53, 20.46], [1.52, 5.78, 20.31], [-4.34, 8.02, 21.06], [0.1, 3.7, 20.8], [0.05, 8.06, 20.76], [4.5, 3.64, 21.02], [4.45, 8.05, 20.83], [-1.22, 5.1, 18.37], [-0.61, 2.47, 18.49], [-0.08, -0.17, 18.57], [4.85, 10.35, 18.24], [5.46, 7.74, 18.3], [6.15, 5.04, 18.24], [2.33, 11.25, 18.25], [2.97, 8.65, 18.24], [3.49, 5.97, 18.56], [4.05, 3.34, 18.37], [0.22, 9.46, 18.44], [0.81, 6.86, 18.33], [1.38, 4.23, 18.26], [2.07, 1.66, 18.34], [-1.7, 7.62, 18.25], [6.68, 3.73, 20.37], [-2.05, 3.7, 20.4], [-2.19, 8.23, 20.38], [2.37, 3.61, 20.38], [2.26, 7.99, 20.34], [3.6, 10.25, 21.07], [-0.85, 1.54, 21.2], [-0.76, 5.94, 21.11], [-0.76, 10.26, 21.16], [3.6, 5.9, 21.25], [2.69, 12.08, 0.46], [7.05, 7.73, 0.49], [-1.69, 7.72, 0.45], [2.7, 3.3, 0.5], [2.67, 7.69, 0.48], [4.05, 9.88, 1.22], [-0.36, 1.14, 1.28], [-0.34, 5.51, 1.22], [-0.32, 9.87, 1.25], [4.06, 5.51, 1.3], [1.86, 10.71, 2.63], [6.24, 6.34, 2.66], [-2.53, 6.34, 2.63], [1.85, 1.96, 2.66], [1.85, 6.33, 2.64], [-3.9, 8.53, 3.45], [0.47, 4.14, 3.46], [0.48, 8.52, 3.44], [4.87, 4.14, 3.46], [4.86, 8.53, 3.46], [2.67, 12.09, 4.83], [-1.71, 3.32, 4.86], [-1.72, 7.7, 4.8], [2.66, 3.31, 4.79], [2.67, 7.7, 4.82], [4.03, 9.9, 5.64], [-0.35, 1.14, 5.67], [-0.36, 5.51, 5.66], [-0.33, 9.89, 5.62], [4.07, 5.53, 5.63], [1.84, 10.72, 7.02], [6.21, 6.31, 7.09], [-2.55, 6.35, 7.02], [1.9, 2.01, 7.05], [1.83, 6.35, 7.05], [-3.95, 8.5, 7.77], [0.56, 4.18, 7.86], [0.48, 8.5, 7.8], [4.79, 4.09, 7.9], [4.82, 8.52, 7.83], [2.66, 12.04, 9.56], [-1.77, 3.28, 9.26], [-1.66, 7.62, 9.55], [2.19, 2.25, 10.63], [2.73, 7.73, 9.35], [3.98, 9.88, 10.06], [-0.2, 1.1, 10.0], [-0.6, 5.48, 9.98], [-0.25, 9.67, 9.99], [3.97, 5.43, 10.01], [-2.31, 6.3, 11.83], [-1.68, 3.6, 11.78], [7.58, 5.37, 12.09], [3.85, 11.51, 12.04], [4.48, 8.83, 12.12], [5.09, 6.21, 12.07], [5.69, 3.64, 12.13], [1.87, 9.73, 11.89], [2.42, 7.1, 11.88], [2.98, 4.38, 11.86], [3.76, 1.84, 12.17], [-0.24, 8.02, 12.12], [0.47, 5.34, 12.01], [0.78, 2.78, 12.31], [-2.86, 8.89, 11.92], [-1.21, 5.07, 14.05], [-0.72, 2.44, 14.22], [0.0, -0.14, 14.11], [4.95, 10.37, 14.1], [5.56, 7.69, 14.17], [6.11, 5.09, 14.26], [2.32, 11.19, 14.12], [2.88, 8.56, 14.06], [3.46, 5.94, 14.09], [4.07, 3.37, 14.16], [0.31, 9.44, 14.18], [0.87, 6.83, 14.12], [1.48, 4.23, 14.21], [2.06, 1.56, 14.22], [-1.82, 7.71, 14.09], [-2.26, 6.21, 16.2], [-1.69, 3.62, 16.28], [7.74, 5.36, 16.3], [3.86, 11.55, 16.19], [4.45, 8.86, 16.16], [4.98, 6.25, 16.26], [5.61, 3.57, 16.22], [1.82, 9.71, 16.22], [2.42, 7.1, 16.26], [3.02, 4.51, 16.3], [3.62, 1.86, 16.26], [-0.22, 7.99, 16.21], [0.32, 5.38, 16.21], [0.9, 2.72, 16.28], [-2.85, 8.83, 16.27], [1.81, 9.83, 0.39], [6.18, 5.49, 0.44], [-2.59, 5.49, 0.39], [1.78, 1.1, 0.49], [1.81, 5.44, 0.41], [-3.85, 7.65, 1.32], [0.55, 3.28, 1.35], [0.54, 7.65, 1.32], [4.94, 3.26, 1.33], [4.93, 7.66, 1.35], [7.11, 4.19, 2.6], [-1.66, 4.21, 2.6], [-1.66, 8.57, 2.6], [2.73, 4.2, 2.6], [2.73, 8.58, 2.59], [3.99, 10.77, 3.5], [-0.4, 2.01, 3.52], [-0.4, 6.38, 3.5], [4.0, 1.99, 3.5], [3.99, 6.39, 3.51], [1.8, 9.84, 4.76], [6.19, 5.47, 4.79], [-2.59, 5.46, 4.78], [1.78, 1.09, 4.78], [1.77, 5.47, 4.76], [-3.87, 7.65, 5.67], [0.53, 3.28, 5.71], [0.53, 7.64, 5.67], [4.92, 3.27, 5.69], [4.91, 7.65, 5.71], [7.07, 4.21, 6.97], [-1.65, 4.19, 6.99], [-1.64, 8.56, 6.88], [2.72, 4.25, 6.81], [2.72, 8.57, 6.95], [3.94, 10.78, 7.87], [-0.38, 2.01, 7.91], [-0.43, 6.4, 7.87], [4.03, 1.89, 7.84], [3.96, 6.36, 7.89], [1.84, 9.8, 9.11], [6.17, 5.39, 9.26], [-2.66, 5.46, 9.1], [1.88, 0.87, 9.01], [1.74, 5.63, 9.26], [-3.85, 7.63, 9.9], [0.34, 3.44, 10.0], [0.57, 7.58, 9.96], [4.9, 7.63, 10.01], [2.67, 3.56, 9.05], [4.84, 3.09, 10.01]], "top_of_the_easiest_route_A": [[1.44, 10.27, 20.3], [5.73, 5.97, 20.32], [-2.85, 5.91, 20.28], [1.26, 1.53, 20.46], [1.52, 5.78, 20.31], [-4.34, 8.02, 21.06], [0.1, 3.7, 20.8], [0.05, 8.06, 20.76], [4.5, 3.64, 21.02], [4.45, 8.05, 20.83], [-1.22, 5.1, 18.37], [-0.61, 2.47, 18.49], [-0.08, -0.17, 18.57], [4.85, 10.35, 18.24], [5.46, 7.74, 18.3], [6.15, 5.04, 18.24], [2.33, 11.25, 18.25], [2.97, 8.65, 18.24], [3.49, 5.97, 18.56], [4.05, 3.34, 18.37], [0.22, 9.46, 18.44], [0.81, 6.86, 18.33], [1.38, 4.23, 18.26], [2.07, 1.66, 18.34], [-1.7, 7.62, 18.25], [6.68, 3.73, 20.37], [-2.05, 3.7, 20.4], [-2.19, 8.23, 20.38], [2.37, 3.61, 20.38], [2.26, 7.99, 20.34], [3.6, 10.25, 21.07], [-0.85, 1.54, 21.2], [-0.76, 5.94, 21.11], [-0.76, 10.26, 21.16], [3.6, 5.9, 21.25], [2.71, 12.09, 0.46], [7.07, 7.75, 0.49], [-1.67, 7.74, 0.44], [2.72, 3.32, 0.49], [2.69, 7.7, 0.48], [4.07, 9.91, 1.22], [-0.33, 1.16, 1.28], [-0.31, 5.53, 1.22], [-0.29, 9.89, 1.24], [4.08, 5.53, 1.29], [1.9, 10.74, 2.63], [6.27, 6.37, 2.65], [-2.49, 6.37, 2.62], [1.89, 1.98, 2.64], [1.89, 6.36, 2.62], [-3.87, 8.55, 3.44], [0.51, 4.19, 3.44], [0.53, 8.56, 3.44], [4.92, 4.18, 3.44], [4.9, 8.57, 3.46], [2.73, 12.13, 4.83], [-1.67, 3.37, 4.82], [-1.66, 7.73, 4.81], [2.72, 3.36, 4.77], [2.73, 7.75, 4.82], [4.1, 9.96, 5.65], [-0.3, 1.18, 5.63], [-0.3, 5.57, 5.61], [-0.26, 9.93, 5.6], [4.11, 5.59, 5.61], [1.93, 10.82, 7.06], [6.32, 6.4, 7.07], [-2.49, 6.41, 7.02], [1.89, 1.89, 6.89], [1.93, 6.43, 7.05], [-3.85, 8.58, 7.86], [0.48, 4.32, 7.77], [0.58, 8.57, 7.79], [4.94, 4.26, 7.72], [4.91, 8.57, 7.85], [2.93, 12.24, 9.93], [-1.59, 3.37, 9.28], [-1.51, 7.76, 9.43], [2.45, 3.33, 8.7], [2.89, 7.71, 9.48], [4.14, 9.93, 10.05], [-0.06, 1.24, 10.06], [-0.41, 5.56, 9.96], [-0.12, 9.82, 10.02], [4.18, 5.32, 10.02], [-2.33, 6.23, 11.83], [-1.76, 3.58, 11.88], [7.56, 5.31, 12.06], [3.82, 11.45, 12.05], [4.43, 8.79, 12.11], [5.02, 6.2, 12.09], [5.55, 3.62, 12.02], [1.75, 9.7, 11.76], [2.33, 7.1, 11.97], [2.85, 4.64, 12.16], [3.47, 1.65, 12.23], [-0.28, 7.94, 12.1], [0.38, 5.28, 12.09], [0.96, 2.63, 12.16], [-2.93, 8.84, 12.03], [-1.24, 5.04, 14.08], [-0.66, 2.44, 14.12], [-0.05, -0.18, 14.12], [4.93, 10.33, 14.11], [5.56, 7.67, 14.18], [6.08, 5.06, 14.21], [2.24, 11.18, 14.08], [2.84, 8.57, 14.09], [3.46, 5.98, 14.19], [4.03, 3.33, 14.14], [0.29, 9.41, 14.15], [0.82, 6.82, 14.14], [1.42, 4.16, 14.22], [1.98, 1.52, 14.27], [-1.84, 7.67, 14.12], [-2.27, 6.19, 16.21], [-1.68, 3.59, 16.27], [7.71, 5.36, 16.27], [3.83, 11.52, 16.18], [4.44, 8.85, 16.17], [5.0, 6.24, 16.27], [5.59, 3.56, 16.21], [1.8, 9.72, 16.22], [2.39, 7.11, 16.28], [3.0, 4.5, 16.29], [3.6, 1.84, 16.26], [-0.24, 7.99, 16.2], [0.3, 5.37, 16.22], [0.88, 2.71, 16.3], [-2.88, 8.8, 16.3], [1.83, 9.84, 0.38], [6.2, 5.5, 0.44], [-2.57, 5.5, 0.39], [1.8, 1.11, 0.48], [1.82, 5.45, 0.41], [-3.83, 7.66, 1.31], [0.57, 3.3, 1.34], [0.57, 7.67, 1.31], [4.97, 3.28, 1.32], [4.96, 7.69, 1.35], [7.14, 4.21, 2.59], [-1.63, 4.24, 2.59], [-1.62, 8.59, 2.59], [2.76, 4.22, 2.59], [2.76, 8.61, 2.58], [4.03, 10.8, 3.49], [-0.36, 2.04, 3.5], [-0.35, 6.42, 3.48], [4.04, 2.02, 3.48], [4.03, 6.43, 3.49], [1.86, 9.89, 4.77], [6.24, 5.52, 4.77], [-2.54, 5.51, 4.77], [1.85, 1.1, 4.74], [1.84, 5.52, 4.75], [-3.8, 7.71, 5.7], [0.58, 3.33, 5.67], [0.59, 7.69, 5.67], [4.98, 3.32, 5.65], [4.97, 7.69, 5.71], [7.19, 4.27, 6.94], [-1.62, 4.26, 6.94], [-1.57, 8.61, 6.92], [2.76, 4.3, 6.82], [2.83, 8.63, 6.94], [4.05, 10.84, 7.89], [-0.27, 2.07, 7.87], [-0.34, 6.46, 7.84], [4.06, 1.98, 7.79], [4.08, 6.41, 7.9], [2.0, 9.78, 9.07], [6.36, 5.49, 9.23], [-2.51, 5.5, 9.1], [1.99, 1.1, 9.12], [1.96, 5.51, 9.2], [-3.64, 7.68, 9.94], [0.57, 3.48, 9.96], [0.71, 7.67, 9.93], [5.25, 3.16, 9.57], [5.08, 7.65, 10.0], [3.19, 3.17, 10.58]]}, "notes_on_the_results": {"doubts": ["For the Co interstitial, at the interface: its lowest form has an atom on another element's site, and might come apart.", "For the Co interstitial, at the interface: in r²SCAN, the cell without the defect is magnetic, which may be an artefact.", "For the Co interstitial, at the interface: the final single point at its lowest form is magnetic, which lowers it by 0.63 eV in r²SCAN and 0.08 eV in RPBE, and it wasn't relaxed in that state.", "For the Co interstitial, at the interface: the final single point at its highest point along [100] is magnetic, which lowers it by 0.34 eV in r²SCAN, and it wasn't relaxed in that state.", "For the Co interstitial, at the interface: the final single point at its highest point along [010] is magnetic, which lowers it by 0.34 eV in r²SCAN, and it wasn't relaxed in that state.", "For the Co interstitial, in the perfect crystal: the final single point at its lowest form is magnetic, which lowers it by 0.38 eV in r²SCAN, 0.07 eV in PBEsol and 0.11 eV in RPBE, and it wasn't relaxed in that state.", "For the Co interstitial, in the perfect crystal: the final single point at its highest point in any direction is magnetic, which lowers it by 0.29 eV in r²SCAN and 0.08 eV in RPBE, and it wasn't relaxed in that state.", "r²SCAN gives CoSi moments here that are probably that functional's error, and which have moved its values at such interfaces by up to about 30%. So the other methods are the better guide.", "In the perfect crystal's larger cell, r²SCAN's final single point has forces of up to 0.58 eV/Å, so that form may lie somewhat lower."]}, "run_times": ["search for forms and paths on the learned potential PET-OMAT (181 atoms): 6,968 s on 16 vCPUs (AMD EPYC).", "r²SCAN relaxations of forms, paths and saddles in the DFT code, 28 runs (181 atoms): 90 to 5,847 s each on 16 vCPUs (AMD EPYC, Intel Xeon).", "search for forms and paths on the learned potential PET-OMAT, 18 runs (129 to 181 atoms): 3 to 3,587 s each on 8 vCPUs (AMD EPYC).", "r²SCAN single point, with a search for lower electronic states, in the DFT code, 16 runs (128 to 181 atoms): 32 to 289 s each on one H200.", "PBEsol stresses of the perfect crystal, for its lattice, in the DFT code (8 atoms): 11 s on 16 vCPUs (AMD EPYC).", "PBEsol single point, with a search for lower electronic states, in the DFT code, 5 runs (128 to 181 atoms): 26 to 34 s each on one H200.", "PBEsol single point, with a search for lower electronic states, in the DFT code, 3 runs (180 to 181 atoms): 28 to 31 s each on one H100.", "RPBE stresses of the perfect crystal, for its lattice, in the DFT code (8 atoms): 11 s on 16 vCPUs (AMD EPYC).", "RPBE single point, with a search for lower electronic states, in the DFT code, 6 runs (128 to 181 atoms): 20 to 43 s each on one H200.", "RPBE single point, with a search for lower electronic states, in the DFT code, 2 runs (181 atoms): 34 to 47 s each on one H100.", "r²SCAN relaxations of forms, paths and saddles in the DFT code, 7 runs (129 atoms): 133 to 807 s each on 8 vCPUs (AMD EPYC, Intel Xeon).", "r²SCAN single point, with a search for lower electronic states, in the DFT code, 6 runs (129 to 433 atoms): 50 to 262 s each on one H100.", "r²SCAN relaxation (129 atoms): 165 s on 8 vCPUs (AMD EPYC).", "r²SCAN relaxation (433 atoms): 21 s on one H100."]}